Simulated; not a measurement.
{"reaction": "SnCl2I2 + HI → SnClI3 + HCl", "what": "Protolysis in the gas: the I of HI takes the place of Cl on Sn, and that leaves with its H.", "about": "One reaction of two uncharged molecules in the gas. The first is a precursor for atomic layer or chemical vapour deposition, a fragment of one or the product of its earlier exchanges, and the other a co-reactant, etchant, by-product or radical that it may meet. Such reactions run where doses overlap, and are only analogues of those on a surface. The reaction was listed by rule, so the same pair may react faster in another way, and its molecules may never have been made. Each is taken as a monomer, though some, such as BH3 and many of Al's, dimerise. Formulas show which atoms are joined, and no multiple bonds.", "method": {"program": "PySCF 2.15.1, in Gaussian basis sets with density fitting. Elements beyond Kr have scalar-relativistic core potentials, and lighter ones no relativity.", "search": "The learned potential OrbMol-v2 searched each molecule's shapes, conformers and spins. It sought the path from random guesses with the bonds half made, and by drawing the free molecules together, and followed each saddle down on both sides. Isomers of one complex are taken to interconvert freely.", "structures": "The lowest few forms of each molecule and the lowest path's saddles were relaxed in ωB97X-D3(BJ), in def2-TZVP with def2-SVP on C and H. So were that path's intermediates, and the reactants' complex and the deepest one where the potential binds them by over 34 kJ/mol, in one whole spin. That functional also gave the harmonic vibrations (by finite differences), the dipoles, the Mayer bond orders and the Hirshfeld charges, whose free atoms are spherical, spin-restricted Hartree–Fock ones.", "energies": "Single points on those structures in def2-TZVPD, with no counterpoise correction. ωB97M-V is the main method, and each molecule has the spin that is lowest in it. Open shells are unrestricted, and so is a singlet saddle, pair's complex or molecule with a partly filled d shell, where ωB97X-D3(BJ) finds that lower. Those states were tested for stability only in that functional, from which the others start. The d⁰ molecules of Cr, Ru and Os were tested too, unless a doubt says otherwise, but are taken as open shells only where all four functionals prefer that by 8 kJ/mol or more, since exact exchange favours it. Other singlet molecules are restricted and untested. r²SCAN has no exact exchange, and usually puts barriers too low. Spin–orbit coupling is left out, but for the levels of free O, OH and halogen atoms, which are from separate first-order PBE0 runs in our DFT code.", "CCSD(T)": "On restricted Hartree–Fock orbitals with a frozen core, in def2-TZVPP, plus MP2's change on going to def2-QZVPP. It isn't extrapolated to a complete basis. Transition metals' outer s and p shells, and the d shells of Ga to Br and In to I, are correlated in these valence bases with no counterpoise correction, which overbinds their saddles and complexes (by up to 26 kJ/mol, or 39%, in a few tests in MP2).", "thermal_terms": "Ideal gases at 1 bar, of rigid rotors with unscaled harmonic vibrations, each in one conformer. The entropy of modes under about 100 cm⁻¹ is damped by Grimme's formula. All the methods share these terms.", "rates": "Transition-state theory from the free reactants over each saddle, with Eckart's tunnelling. That is in series with their meeting, as hard spheres 5 Å across, and with the products' parting, by detailed balance with such a meeting (or for a single product, with its falling apart at kT/h). They're forward rates, in the limit of high pressure, with any complex in a steady state. An error of 10 kJ/mol changes one eightfold at 300 °C. The shared entropies' error can be tenfold too, and isn't in the spread."}, "known_errors": ["Against measurements on small molecules, ωB97M-V missed three of our five marks. Its reaction enthalpies are off by 7 kJ/mol on average (8%) in 27 cases with no transition metal, which passed, and by 20 (24%) in 14 with one, which missed. Its 16 rates of abstraction are off threefold on average, which passed. Its 12 other rates are off twentyfold, and their changes between like cases by 106%, which missed. The worst are its only two of transition metals: Ti(NMe2)4 with NH3 is ten million times too slow, for no known reason, and Fe(CO)4 with H2, which changes spin, 20,000 times too fast. Its 20 activation energies are off by 7 kJ/mol (42%), which missed. In that order CCSD(T), which lacks that Ti case, is off by 6%, 16%, elevenfold, eightfold and 21%. Four more cases have no calculated rate. Nearly all the rates are of silanes and germanes, and none is of Mo, W, Ru, Rh or Ir, nor of an exchange between centres, a silylation, an addition to an oxo or a transfer of O.", "In 47 random cases with a rate, most of them small, a separate search from other random starts gave one over ten times higher in 1 (2%), by 300,000 times, and over ten times lower in 2.", "DFT refines only the potential's lowest saddle for a stage, unless that fails. "], "molecules": {"SnCl2I2": {"spin": "singlet", "reacting_bonds": ["Sn–Cl 2.29 Å, order 1.02"], "charges_e": ["Sn +0.42"], "dipole_D": 1.55, "symmetry_number": 2}, "HI": {"spin": "singlet", "reacting_bonds": ["H–I 1.61 Å, order 0.99"], "dipole_D": 0.51, "symmetry_number": 1}, "SnClI3": {"spin": "singlet", "reacting_bonds": ["Sn–I 2.61 Å, order 1.09"], "charges_e": ["Sn +0.35"], "dipole_D": 1.19, "symmetry_number": 3}, "HCl": {"spin": "singlet", "reacting_bonds": ["H–Cl 1.28 Å, order 0.99"], "dipole_D": 1.26, "symmetry_number": 1}}, "reaction_enthalpy_at_298_K_kJ_mol": {"ωB97M-V": -19.8, "PW6B95-D3(BJ)": -24.2, "PBE0-D3(BJ)": -25.1, "r²SCAN-D4": -19.7, "CCSD(T)": -24.2, "range": "5.4 kJ/mol, 24% of their mean size", "signs": "agree"}, "of_which_zero_point_kJ_mol": 2.1, "reaction_entropy_at_298_K_J_mol_K": -8.9, "ωB97M-V_reaction_free_energy_at_1_bar_kJ_mol": {"100 °C": -16.2, "200 °C": -15.0, "300 °C": -13.7, "400 °C": -12.3}, "paths": [{"whole_spin": "singlet", "tries": 192, "path": "The lowest found. A lower one may exist.", "stages": [{"saddle_between": "the reactants' complex and the products' complex, by descents in DFT", "imaginary_mode_cm-1": "641i", "enthalpy_over_the_free_reactants_at_298_K_kJ_mol": {"ωB97M-V": 79.3, "PW6B95-D3(BJ)": 63.8, "PBE0-D3(BJ)": 53.5, "r²SCAN-D4": 52.7, "CCSD(T)": 74.3, "range": "26.6 kJ/mol, 41% of their mean size", "signs": "agree"}, "of_which_zero_point_kJ_mol": -2.6, "entropy_at_298_K_J_mol_K": -151.2, "parting": ["Sn–Cl 2.51 Å, order 0.64", "H–I 1.90 Å, order 0.47"], "forming": ["Sn–I 2.95 Å, order 0.61", "H–Cl 1.54 Å, order 0.47"], "charge_on_the_first_reactants_atoms_e": 0.0, "structure_Å": "Sn 0.00 0.00 0.00; Cl -0.26 1.45 -1.81; Cl 0.94 1.96 1.25; I 1.72 -1.65 -1.06; I -2.51 -0.59 0.40; I 0.68 -0.98 2.70; H 1.02 0.84 2.30"}]}], "rates": {"°C": [100, 200, 300, 400], "log10_rate_constant_cm3_per_molecule_and_s": {"ωB97M-V": [-25.3, -22.9, -21.3, -20.1], "PW6B95-D3(BJ)": [-23.2, -21.2, -19.8, -18.9], "PBE0-D3(BJ)": [-21.7, -20.0, -18.9, -18.1], "r²SCAN-D4": [-21.6, -20.0, -18.8, -18.0], "CCSD(T)": [-24.6, -22.3, -20.8, -19.7], "range": [3.7, 2.9, 2.5, 2.1]}, "ωB97M-V_log10_chance_per_collision": [-15.7, -13.3, -11.7, -10.6], "ωB97M-V_limited_at_300_°C_by": "a saddle", "ωB97M-V_tunnelling_factor_at_the_highest_saddle": [1.3, 1.2, 1.1, 1.1]}, "run_times": ["search over shapes, conformers and spins, with the learned potential OrbMol-v2, 4 runs (2 to 5 atoms): 7 to 21 s each on 4 vCPUs (AMD EPYC, Intel Xeon).", "ωB97X-D3(BJ) relaxations and vibrations, and single points in four functionals, in PySCF, 2 runs (5 atoms): 302 to 518 s each on 8 vCPUs (AMD EPYC).", "ωB97X-D3(BJ) relaxations and vibrations, and single points in four functionals, in PySCF, 2 runs (2 atoms): 8 to 11 s each on 4 vCPUs (AMD EPYC).", "search for a reaction's path, with the learned potential OrbMol-v2, 2 runs (7 atoms): 102 to 266 s each on 16 vCPUs (AMD EPYC, Intel Xeon).", "ωB97X-D3(BJ) saddle search and vibrations, and single points in four functionals, in PySCF (7 atoms): 1,594 s on 8 vCPUs (AMD EPYC).", "CCSD(T) in a triple-zeta basis, and MP2 in that and a quadruple-zeta one, in PySCF, 3 runs (5 to 7 atoms): 490 to 1,652 s each on 16 vCPUs (AMD EPYC).", "CCSD(T) in a triple-zeta basis, and MP2 in that and a quadruple-zeta one, in PySCF, 2 runs (2 atoms): 4 to 5 s each on 4 vCPUs (AMD EPYC)."]}